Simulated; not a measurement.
{"reaction": "MoF5 + HI → MoF4I + HF", "what": "Protolysis in the gas: the I of HI takes the place of F on Mo, and that leaves with its H.", "about": "One reaction of two uncharged molecules in the gas. The first is a precursor for atomic layer or chemical vapour deposition, a fragment of one or the product of its earlier exchanges, and the other a co-reactant, etchant, by-product or radical that it may meet. Such reactions run where doses overlap, and are only analogues of those on a surface. The reaction was listed by rule, so the same pair may react faster in another way, and its molecules may never have been made. Each is taken as a monomer, though some, such as BH3 and many of Al's, dimerise. Formulas show which atoms are joined, and no multiple bonds.", "method": {"program": "PySCF 2.15.1, in Gaussian basis sets with density fitting. Elements beyond Kr have scalar-relativistic core potentials, and lighter ones no relativity.", "search": "The learned potential OrbMol-v2 searched each molecule's shapes, conformers and spins. It sought the path from random guesses with the bonds half made, and by drawing the free molecules together, and followed each saddle down on both sides. Isomers of one complex are taken to interconvert freely.", "structures": "The lowest few forms of each molecule and the lowest path's saddles were relaxed in ωB97X-D3(BJ), in def2-TZVP with def2-SVP on C and H. So were that path's intermediates, and the reactants' complex and the deepest one where the potential binds them by over 34 kJ/mol, in one whole spin. That functional also gave the harmonic vibrations (by finite differences), the dipoles, the Mayer bond orders and the Hirshfeld charges, whose free atoms are spherical, spin-restricted Hartree–Fock ones.", "energies": "Single points on those structures in def2-TZVPD, with no counterpoise correction. ωB97M-V is the main method, and each molecule has the spin that is lowest in it. Open shells are unrestricted, and so is a singlet saddle, pair's complex or molecule with a partly filled d shell, where ωB97X-D3(BJ) finds that lower. Those states were tested for stability only in that functional, from which the others start. The d⁰ molecules of Cr, Ru and Os were tested too, unless a doubt says otherwise, but are taken as open shells only where all four functionals prefer that by 8 kJ/mol or more, since exact exchange favours it. Other singlet molecules are restricted and untested. r²SCAN has no exact exchange, and usually puts barriers too low. Spin–orbit coupling is left out, but for the levels of free O, OH and halogen atoms, which are from separate first-order PBE0 runs in our DFT code.", "CCSD(T)": "On restricted Hartree–Fock orbitals with a frozen core, in def2-TZVPP, plus MP2's change on going to def2-QZVPP. It isn't extrapolated to a complete basis. Transition metals' outer s and p shells, and the d shells of Ga to Br and In to I, are correlated in these valence bases with no counterpoise correction, which overbinds their saddles and complexes (by up to 26 kJ/mol, or 39%, in a few tests in MP2).", "thermal_terms": "Ideal gases at 1 bar, of rigid rotors with unscaled harmonic vibrations, each in one conformer. The entropy of modes under about 100 cm⁻¹ is damped by Grimme's formula. All the methods share these terms.", "rates": "Transition-state theory from the free reactants over each saddle, with Eckart's tunnelling. That is in series with their meeting, as hard spheres 5 Å across, and with the products' parting, by detailed balance with such a meeting (or for a single product, with its falling apart at kT/h). They're forward rates, in the limit of high pressure, with any complex in a steady state. An error of 10 kJ/mol changes one eightfold at 300 °C. The shared entropies' error can be tenfold too, and isn't in the spread."}, "known_errors": ["Against measurements on small molecules, ωB97M-V missed three of our five marks. Its reaction enthalpies are off by 7 kJ/mol on average (8%) in 27 cases with no transition metal, which passed, and by 20 (24%) in 14 with one, which missed. Its 16 rates of abstraction are off threefold on average, which passed. Its 12 other rates are off twentyfold, and their changes between like cases by 106%, which missed. The worst are its only two of transition metals: Ti(NMe2)4 with NH3 is ten million times too slow, for no known reason, and Fe(CO)4 with H2, which changes spin, 20,000 times too fast. Its 20 activation energies are off by 7 kJ/mol (42%), which missed. In that order CCSD(T), which lacks that Ti case, is off by 6%, 16%, elevenfold, eightfold and 21%. Four more cases have no calculated rate. Nearly all the rates are of silanes and germanes, and none is of Mo, W, Ru, Rh or Ir, nor of an exchange between centres, a silylation, an addition to an oxo or a transfer of O.", "In 47 random cases with a rate, most of them small, a separate search from other random starts gave one over ten times higher in 1 (2%), by 300,000 times, and over ten times lower in 2.", "DFT refines only the potential's lowest saddle for a stage, unless that fails. "], "molecules": {"MoF5": {"spin": "doublet", "reacting_bonds": ["Mo–F 1.81 Å, order 0.96"], "charges_e": ["Mo +1.08"], "dipole_D": 0.73, "symmetry_number": 2}, "HI": {"spin": "singlet", "reacting_bonds": ["H–I 1.61 Å, order 0.99"], "dipole_D": 0.51, "symmetry_number": 1}, "MoF4I": {"spin": "doublet", "reacting_bonds": ["Mo–I 2.54 Å, order 1.31"], "charges_e": ["Mo +0.90"], "dipole_D": 1.17, "symmetry_number": 2}, "HF": {"spin": "singlet", "reacting_bonds": ["H–F 0.93 Å, order 0.97"], "dipole_D": 1.9, "symmetry_number": 1}}, "reaction_enthalpy_at_298_K_kJ_mol": {"ωB97M-V": -0.2, "PW6B95-D3(BJ)": -14.4, "PBE0-D3(BJ)": -14.3, "r²SCAN-D4": -4.8, "CCSD(T)": -19.6, "range": "19.4 kJ/mol, 182% of their mean size", "signs": "too near zero to tell"}, "of_which_zero_point_kJ_mol": 7.4, "reaction_entropy_at_298_K_J_mol_K": -10.4, "ωB97M-V_reaction_free_energy_at_1_bar_kJ_mol": {"100 °C": 3.4, "200 °C": 4.1, "300 °C": 4.6, "400 °C": 5.1}, "paths": [{"whole_spin": "doublet", "tries": 240, "path": "The lowest found. A lower one may exist.", "stages": [{"saddle_between": "the reactants' complex and the products' complex, by descents in DFT", "imaginary_mode_cm-1": "810i", "enthalpy_over_the_free_reactants_at_298_K_kJ_mol": {"ωB97M-V": 15.2, "PW6B95-D3(BJ)": 11.1, "PBE0-D3(BJ)": 5.7, "r²SCAN-D4": -1.3, "CCSD(T)": 8.6, "range": "16.5 kJ/mol, 197% of their mean size", "signs": "too near zero to tell"}, "of_which_zero_point_kJ_mol": 1.3, "entropy_at_298_K_J_mol_K": -153.1, "parting": ["Mo–F 2.02 Å, order 0.55", "H–I 1.78 Å, order 0.64"], "forming": ["Mo–I 2.86 Å, order 0.69", "H–F 1.34 Å, order 0.26"], "charge_on_the_first_reactants_atoms_e": -0.1, "spin_on_them": 0.98, "structure_Å": "Mo 0.00 0.00 0.00; F -1.41 0.40 1.06; F 1.32 0.55 1.14; F -0.06 1.62 -0.87; F 1.08 -0.74 -1.25; F -0.07 -1.84 0.83; I -1.99 -1.51 -1.39; H -1.03 -2.16 -0.04"}], "lowest_complexes_found": [{"what": "the reactants' complex", "enthalpy_over_the_free_reactants_at_298_K_kJ_mol": {"ωB97M-V": -22.1, "PW6B95-D3(BJ)": -24.1, "PBE0-D3(BJ)": -21.9, "r²SCAN-D4": -24.0, "range": "2.2 kJ/mol, 10% of their mean size", "signs": "agree"}, "entropy_at_298_K_J_mol_K": -130.5, "parting": ["Mo–F 1.82 Å, order 0.93", "H–I 1.61 Å, order 0.97"], "forming": ["Mo–I 2.97 Å, order 0.47", "H–F 2.80 Å, order 0.00"], "charge_on_the_first_reactants_atoms_e": -0.26, "spin_on_them": 0.99}]}], "rates": {"°C": [100, 200, 300, 400], "log10_rate_constant_cm3_per_molecule_and_s": {"ωB97M-V": [-16.3, -15.7, -15.3, -15.0], "PW6B95-D3(BJ)": [-15.8, -15.3, -14.9, -14.7], "PBE0-D3(BJ)": [-15.0, -14.7, -14.4, -14.2], "r²SCAN-D4": [-14.1, -13.9, -13.8, -13.7], "CCSD(T)": [-15.4, -15.0, -14.7, -14.5], "range": [2.2, 1.8, 1.5, 1.3]}, "ωB97M-V_log10_chance_per_collision": [-6.7, -6.2, -5.8, -5.5], "ωB97M-V_limited_at_300_°C_by": "a saddle", "ωB97M-V_tunnelling_factor_at_the_highest_saddle": [1.6, 1.3, 1.2, 1.2]}, "run_times": ["search over shapes, conformers and spins, with the learned potential OrbMol-v2, 4 runs (2 to 6 atoms): 7 to 21 s each on 4 vCPUs (AMD EPYC, Intel Xeon).", "ωB97X-D3(BJ) relaxations and vibrations, and single points in four functionals, in PySCF, 2 runs (6 atoms): 1,001 to 1,818 s each on 16 vCPUs (AMD EPYC).", "ωB97X-D3(BJ) relaxations and vibrations, and single points in four functionals, in PySCF, 2 runs (2 atoms): 10 to 11 s each on 4 vCPUs (AMD EPYC).", "search for a reaction's path, with the learned potential OrbMol-v2, 2 runs (8 atoms): 243 to 390 s each on 16 vCPUs (AMD EPYC).", "ωB97X-D3(BJ) saddle search and vibrations, and single points in four functionals, in PySCF (8 atoms): 2,582 s on 8 vCPUs (AMD EPYC).", "ωB97X-D3(BJ) relaxation of a complex, its vibrations, and single points in four functionals, in PySCF (8 atoms): 975 s on 8 vCPUs (AMD EPYC).", "CCSD(T) in a triple-zeta basis, and MP2 in that and a quadruple-zeta one, in PySCF (8 atoms): 4,961 s on 32 vCPUs (AMD EPYC).", "CCSD(T) in a triple-zeta basis, and MP2 in that and a quadruple-zeta one, in PySCF, 2 runs (6 atoms): 2,412 to 4,456 s each on 16 vCPUs (AMD EPYC).", "CCSD(T) in a triple-zeta basis, and MP2 in that and a quadruple-zeta one, in PySCF, 2 runs (2 atoms): 4 to 5 s each on 4 vCPUs (AMD EPYC)."]}